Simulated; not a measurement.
{"formula": "Ca5Sb3F", "space_group": "I4/mcm", "property": "Seebeck coefficient against doping and temperature", "of": {"carriers": "holes"}, "method": {"name": "Boltzmann equation at a constant relaxation time, on HSE06's bands with spin–orbit coupling, as our own script fitted them to its levels and r²SCAN's", "program": "The DFT code and BoltzTraP2 26.3.1", "known_error": "In our tests on 16 doped crystals with gaps under 1 eV in r²SCAN, it missed 66 measured coefficients by 20 μV/K in the median, and nine in ten by under 70."}, "notes": ["BoltzTraP2 interpolated the bands from 171 k-points that symmetry leaves distinct, and misses further points near the edges by about 7 meV.", "Each mass is that of one parabolic band with as many holes and the same conductivity or Seebeck coefficient. Those are of the holes alone, and count the undoped crystal's own among them.", "The values without an axis are for grains of all orientations side by side.", "While one sign of carrier conducts, the coefficient depends on how the relaxation time changes with energy, and not on its length. The second set of values has scattering in proportion to the density of states, which in doped crystals missed measurements by more, nearly always falling short, and sometimes had the wrong sign.", "Doping only moves the Fermi level in the static crystal's bands, which is crude at 10²¹ per cm³. Phonon drag and polarons are left out, and whether the crystal can be so doped or so heated isn't calculated.", "The remaining notes are on the crystal's structure and ground state.", "Without spin–orbit coupling, a narrow gap in r²SCAN+rVV10 of a compound of Sb, Te, Hg or Tl can be too wide as well as too narrow.", "With spin–orbit coupling a gap in r²SCAN+rVV10 is usually too narrow, so it needn't be nearer the real one than the gap without."], "caution": "Some of these results are doubtful; see the notes after them.", "structure": {"cell": {"a": 8.442, "c": 13.827}, "sites": [["Ca", "4c", 0, 0, 0], ["Ca", "16l", 0.148, 0.648, 0.1411], ["Sb", "4a", 0, 0, 0.25], ["Sb", "8h", 0.3438, 0.8438, 0], ["F", "4b", 0, 0.5, 0.25]], "relaxed_in": "r²SCAN+rVV10", "starting_structure": "a guess, made by putting other elements into another crystal's structure, and relaxing or resizing it with learned potentials"}, "values": {"net_doping_per_cm3": [1e+18, 1e+19, 1e+20, 1e+21], "seebeck_coefficient_microvolt_per_K": {"300 K": [349, 166, 56, null], "600 K": [452, 260, 113, null], "900 K": [387, 328, 164, null]}, "seebeck_coefficient_with_scattering_by_density_of_states_microvolt_per_K": {"300 K": [289, 114, 13, null], "600 K": [380, 189, 41, null], "900 K": [405, 244, 76, null]}, "seebeck_coefficient_by_axis_microvolt_per_K": {"a": {"300 K": [348, 166, 57, null], "600 K": [452, 261, 115, null], "900 K": [408, 330, 167, null]}, "c": {"300 K": [351, 168, 47, null], "600 K": [444, 252, 92, null], "900 K": [171, 301, 131, null]}}, "conductivity_over_relaxation_time_1e18_per_ohm_m_s": {"300 K": [0.1, 0.97, 7.1, null], "600 K": [0.086, 0.83, 6.7, null], "900 K": [0.095, 0.71, 6.1, null]}, "conductivity_over_relaxation_time_by_axis_1e18_per_ohm_m_s": {"a": {"300 K": [0.14, 1.3, 9.8, null], "600 K": [0.12, 1.1, 9.3, null], "900 K": [0.13, 0.99, 8.6, null]}, "c": {"300 K": [0.024, 0.23, 1.6, null], "600 K": [0.02, 0.19, 1.4, null], "900 K": [0.025, 0.15, 1.2, null]}}, "undoped_seebeck_coefficient_microvolt_per_K": {"600 K": 156, "900 K": 75}, "undoped_seebeck_coefficient_with_scattering_by_density_of_states_microvolt_per_K": {"600 K": 602, "900 K": 396}, "undoped_seebeck_coefficient_by_axis_microvolt_per_K": {"a": {"600 K": 242, "900 K": 132}, "c": {"600 K": -356, "900 K": -294}}, "undoped_conductivity_over_relaxation_time_1e18_per_ohm_m_s": {"600 K": 0.0023, "900 K": 0.057}, "undoped_conductivity_over_relaxation_time_by_axis_1e18_per_ohm_m_s": {"a": {"600 K": 0.003, "900 K": 0.073}, "c": {"600 K": 0.00099, "900 K": 0.023}}, "undoped_carriers_of_each_sign_per_cm3": {"600 K": 1.7e+16, "900 K": 4.8e+17}, "fermi_level_below_the_valence_band_top_eV": {"300 K": [-0.04, 0.04, 0.19, null], "600 K": [-0.14, -0.01, 0.17, null], "900 K": [-0.26, -0.09, 0.13, null]}, "conductivity_mass_in_electron_masses": {"300 K": [0.28, 0.29, 0.4, null], "600 K": [0.33, 0.34, 0.42, null], "900 K": [0.39, 0.4, 0.46, null]}, "seebeck_mass_in_electron_masses": {"300 K": [0.32, 0.33, 0.41, null], "600 K": [0.36, 0.37, 0.45, null], "900 K": [0.42, 0.43, 0.5, null]}, "highest_power_factor_over_relaxation_time_1e10_W_per_m_K2_s": {"300 K": 2.8, "600 K": 9.8, "900 K": 19}, "doping_at_that_power_factor_per_cm3": {"300 K": 4e+20, "600 K": 4e+20, "900 K": 4e+20}, "seebeck_coefficient_at_that_power_factor_microvolt_per_K": {"300 K": 38, "600 K": 70, "900 K": 99}, "with_a_coefficient_of_at_least_100_microvolt_per_K": {"highest_power_factor_over_relaxation_time_1e10_W_per_m_K2_s": {"300 K": 2.7, "600 K": 8.9, "900 K": 19}, "doping_at_that_power_factor_per_cm3": {"300 K": 2e+19, "600 K": 1e+20, "900 K": 4e+20}, "seebeck_coefficient_at_that_power_factor_microvolt_per_K": {"300 K": 138, "600 K": 100, "900 K": 100}}, "gap_of_these_bands_eV": 0.81}, "ground_state": {"method": "r²SCAN+rVV10", "program": "dft", "energy_above_hull_meV_per_atom": 0, "magnetic_order": "none"}, "notes_on_the_results": {"notes": ["The bands are r²SCAN's, corrected by a fit to HSE06's own levels at 46 k-points. Near the edges the fit misses a point that is left out of it by about 20 meV, on average.", "The bands have a gap of 0.81 eV, against a gap of 0.64 eV in r²SCAN with spin–orbit coupling. HSE06 was made self-consistent on a thin k-mesh, which can widen a narrow gap by about 0.05 eV.", "Within 0.3 eV of their top, the valence bands have maxima at Γ (one valley). Near the conduction band's bottom the fit misses one of HSE06's own levels by 45 meV.", "The undoped crystal's own electrons and holes change the coefficient by 10 μV/K or more up to 10¹⁸ per cm³ at 900 K, and the second set's often at heavier doping and lower temperature too. Those values hang on the gap, and on giving electrons and holes the same relaxation time.", "The undoped values hang on the gap, and the coefficient above all on the assumption that electrons and holes have the same relaxation time. At 600 K they hold only for a perfect crystal, since a real one's defects can outnumber so few carriers. At 300 K the gap is too wide for the sums to give them.", "A null Seebeck coefficient at one doping is where the Fermi level would lie over 0.5 eV beyond the gap, which wasn't calculated.", "The highest power factor is sought among the dopings of 10¹⁷ to 10²¹ per cm³ that give the coefficient the carriers' own sign, and leave the Fermi level within 0.5 eV of the gap. At 300, 600 and 900 K its coefficient is under 100 μV/K in size, so the carriers' own conduction of heat would leave a poor thermoelectric."]}, "run_times": {"this_property": ["r²SCAN single point, 2 runs (18 atoms): 14 s (3×3×3 k-mesh) and 22 s (75 k-points) on 4 vCPUs (AMD EPYC).", "r²SCAN single point with band energies, 2 runs (18 atoms, 75 k-points): 12 s (bands at 20 k-points) and 18 s (bands at 50 k-points) on 16 vCPUs (AMD EPYC).", "r²SCAN+SOC single point with band energies, 8 runs (18 atoms, 75 k-points): from 32 s (bands at 7 k-points) to 1.9 min (bands at 55 k-points) on 16 vCPUs (Intel Xeon), summing to 9.4 min.", "Gaussian-process model of a hybrid's correction to the bands, 4 runs: 1 to 2 s each on 4 vCPUs (AMD EPYC), summing to 5 s.", "HSE06+SOC single point with band energies, 6 runs (18 atoms, 2×2×2 k-mesh, light settings): from 90 s (bands at 6 k-points) to 2.7 min (bands at 9 k-points) on 32 vCPUs (Intel Xeon), summing to 13 min.", "BoltzTraP2, band interpolation and Boltzmann transport (18 atoms, 9 bands, 171 irreducible k-points): 6 s on 4 vCPUs (AMD EPYC).", "BoltzTraP2, band interpolation and search for valleys (18 atoms, 9 bands, 171 irreducible k-points): 3 s on 4 vCPUs (AMD EPYC).", "Together these used 9.4 vCPU-hours."]}}